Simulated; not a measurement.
{"series": "Thermal ALD from Ru(Me-amd)2(CO)2 and Al(C2H5)3", "what_changes": "the film or its face", "about": "These values are gathered from the members' own records, and the series may have further members that aren't given here. A pair of members is compared in the methods that have both. The methods disagree on it if two put it in opposite orders, each by more than any stated margin, and it's otherwise too close to tell if one is within that margin. Signs are counted likewise. A percentage is null where the mean size is within the margin. Agreement between methods doesn't show that they're right.", "quantities": [{"quantity": "the lowest temperature at which one dose of the precursor by itself leaves a C atom a nm² in broken ligands, in K", "methods_and_checks": ["Our own mean-field simulations of thermal ALD on one face of the film, every 25 °C from 50 to 650 °C, with rate constants from plane-wave DFT: rev-vdW-DF2's structures and vibrations, and each functional's single points. Doses are 10 Pa of the precursor for 2 s and 100 Pa of each co-reactant for 10 s. optB88-vdW is close kin to rev-vdW-DF2, and RPBE has no dispersion, which can give a molecule a false barrier to landing. The model has only the film's own surface and buries free carbon only where a quantity says so, so it can miss the decomposition that ends a real window. It assumes that by-products never return, so that an uphill cycle can run, that a dose of Si or B limits itself, and that just one layer of a compound film can react in a cycle, and mixes freely. It also assumes that H and a co-reactant's own species don't crowd the precursor's, though in DFT's layers they do. Many windows rest on that, so a note gives rev-vdW-DF2's value with shared crowding where it differs. Each cycle has its own list of steps, whose choice can change a carbon-bearing precursor's growth hundreds of times, and decide whether there is any. A full layer can jam, since a step's products need their whole size in it, which can give a false lack of growth. Growth can be very sensitive to those sizes: making one residue 7% smaller cut one cycle's a hundredfold, and giving fragments that differ only in H their own sizes, in place of one, moved some onsets by over 200 K, in several functionals alike. Growth counts as the film's where it's near its composition, the precursor doesn't go on depositing with its residues, and no one foreign solid stays favoured, with over one atom a nm² of its foreign elements on the face, through all the doses (in unlimited growth, the precursor's) of the last cycle, or of most of the last ones where they swing. One usually is after some dose, so a real film may be impure. Growth doesn't count as self-limited where a longer dose of the precursor, or of a co-reactant with Al or Zn, was found to raise the deposit steeply, to several layers. All four functionals put every checked deposition from a halide, a carbonyl or RuO4 too far uphill, by about half of its enthalpy's mean size, so a lack of growth, or etching, may be false even where they agree. This model missed our pass mark against published processes (70% of each outcome right, and temperatures within 50 K, better than guessing their median and 75% in order). So did an earlier version, whose cases guided its changes. It ran at its own doses, on flat faces, and is fitted to no case, but wasn't built blind to any. Growth counted, self-limited or not, at any temperature that the paper tried, unless one foreign solid stayed favoured. The figures are rev-vdW-DF2's. Its new cases are too few for a pass. Of 6 processes that grew the metal, it grew it in 3, but all of those are just old cases with one more dose. In 6 that grew an oxide or a nitride, it grew no metal, but nothing else either. For 7 precursors, its temperatures of decomposition were a mean 219 K from the published ones (42% of the absolute temperature; +162 K with its sign), or 120 K (23%; +40 K) if their carbon can become graphite, against 85 K for guessing their median. Many of the published ones are only upper bounds, and one is disputed. On the old cases, which are no test of the changes, it grew the metal in 19 of the 24 that did (RPBE in 4, and rev-vdW-DF2 in 2 if every adsorbate crowds every other), and wrongly in 3 of the 11 that didn't. It was off by 78 K (16%; +58 K) in 18 lowest reported temperatures of growth, against 47 K for guessing, and by 267 K (50%; +255 K) in 8 of decomposition, or 126 K (24%; +37 K) with graphite, against 86 K. Temperatures outside 50 to 650 °C count as those ends, and without graphite 9 of the 15 precursors didn't decompose below 650 °C. Most of the processes that grew the metal burn the ligands of Ru, Rh or Ir, and none confirms the model's growth from a chloride, or of a silicide or an aluminide. The model also missed our pass mark on published processes for Co, Cu, Ni, Pt, W and four nitrides, with no silicide or aluminide among them. They were listed beforehand, but the model was then changed after runs on closely related cycles, and a few weren't calculated. In rev-vdW-DF2 it grew the metal in 13 of 15 that did (7 if every adsorbate crowds every other, and 4 in RPBE), though two of those were only a Cu precursor's own decomposition. The count stayed at 13 until more of nitrogen's steps were added, which made it 14, but that came after these results had been seen, so the gain is no test. It grew the metal in just 2 of 12 more that had been set aside as poorer tests. It grew a conducting nitride in 2 of 10 that did, and only from 450 °C. Of 28 that gave an oxide, another nitride or nothing, it wrongly grew the conductor in 11 (4 with that crowding), and nothing in 14. With O₂ or O₃ as the only co-reactant, all 12 processes of Co, Cu, Ni and W really gave oxides, but it gave the metal in 7. It was off by a mean 122 K (23% of the absolute temperature; +89 K with its sign) in 11 lowest reported temperatures of growth, most of all on the nitrides, against 79 K for guessing their median. In 11 temperatures of decomposition, many only bounds and none on Cu or Ni, it was off by 264 K (51%; +264 K), or 135 K (26%; +84 K) with graphite, against 66 K. Those figures count as 650 °C the 2 that didn't grow below that, and the 7 that didn't decompose (1 with graphite)."], "members": [{"member": "RuAl(100)", "note": "None up to 923 K in RPBE. Its outcome depends on steps whose tops weren't found. Any metal from the precursor by itself grows at this compound face's rates, though it would soon cover the face, so such growth may be false. As the precursor lands, a ligand already lets go of much of its hold on the metal, so its binding includes that, and its first barriers aren't those of the whole molecule. Whether a search finds such a form is partly chance, and can make similar precursors' binding differ by over 2 eV. The precursor's carbon has no sink in the model's main runs, so any that stays shuts the face, and limits the growth by assumption. A lack of deposition by the precursor alone, or a window's upper end, is therefore no sign that it's stable. In the other limit, if its carbon can also become graphite with no barrier, which may be too easy, the precursor alone first goes on depositing at 400 °C in rev-vdW-DF2. Only bare C atoms and chains become graphite, so any other fragments can jam the face, and delay that by over 100 K.", "rev-vdW-DF2": 523.0, "r²SCAN+rVV10": 573.0, "optB88-vdW": 548.0}, {"member": "RuAl(110)", "note": "Perhaps lower in rev-vdW-DF2, r²SCAN+rVV10, optB88-vdW and RPBE. As the precursor lands, a ligand already lets go of much of its hold on the metal, so its binding includes that, and its first barriers aren't those of the whole molecule. Whether a search finds such a form is partly chance, and can make similar precursors' binding differ by over 2 eV. The precursor's carbon has no sink in the model's main runs, so any that stays shuts the face, and limits the growth by assumption. A lack of deposition by the precursor alone, or a window's upper end, is therefore no sign that it's stable. In the other limit, if its carbon can also become graphite with no barrier, which may be too easy, the precursor alone first goes on depositing at 200 °C in rev-vdW-DF2. Only bare C atoms and chains become graphite, so any other fragments can jam the face, and delay that by over 100 K.", "rev-vdW-DF2": 323.0, "r²SCAN+rVV10": 323.0, "optB88-vdW": 323.0, "RPBE": 323.0}], "agreement": {"margin": 25.0, "all methods but RPBE": {"on_each_member's_sign": {"agree": 2, "disagree": 0}, "on_each_pair's_order": {"agree": 1, "disagree": 0}}, "all methods": {"on_each_member's_sign": {"agree": 2, "disagree": 0}, "on_each_pair's_order": {"agree": 1, "disagree": 0}}, "r²SCAN+rVV10 against rev-vdW-DF2": {"on_each_member's_sign": {"agree": 2, "disagree": 0}, "on_each_pair's_order": {"agree": 1, "disagree": 0}, "mean_difference": 25.0, "mean_absolute_difference_as_percent_of_the_mean_size": 5.9, "mean_absolute_difference_in_changes_between_members_as_percent_of_their_mean_size": 25.0}, "optB88-vdW against rev-vdW-DF2": {"on_each_member's_sign": {"agree": 2, "disagree": 0}, "on_each_pair's_order": {"agree": 1, "disagree": 0}, "mean_difference": 12.5, "mean_absolute_difference_as_percent_of_the_mean_size": 3.0, "mean_absolute_difference_in_changes_between_members_as_percent_of_their_mean_size": 12.5}}}, {"quantity": "the lowest temperature at which the precursor by itself goes on depositing if its carbon can also become graphite with no barrier, in K", "methods_and_checks": ["Our own mean-field simulations of thermal ALD on one face of the film, every 25 °C from 50 to 650 °C, with rate constants from plane-wave DFT: rev-vdW-DF2's structures and vibrations, and each functional's single points. Doses are 10 Pa of the precursor for 2 s and 100 Pa of each co-reactant for 10 s. optB88-vdW is close kin to rev-vdW-DF2, and RPBE has no dispersion, which can give a molecule a false barrier to landing. The model has only the film's own surface and buries free carbon only where a quantity says so, so it can miss the decomposition that ends a real window. It assumes that by-products never return, so that an uphill cycle can run, that a dose of Si or B limits itself, and that just one layer of a compound film can react in a cycle, and mixes freely. It also assumes that H and a co-reactant's own species don't crowd the precursor's, though in DFT's layers they do. Many windows rest on that, so a note gives rev-vdW-DF2's value with shared crowding where it differs. Each cycle has its own list of steps, whose choice can change a carbon-bearing precursor's growth hundreds of times, and decide whether there is any. A full layer can jam, since a step's products need their whole size in it, which can give a false lack of growth. Growth can be very sensitive to those sizes: making one residue 7% smaller cut one cycle's a hundredfold, and giving fragments that differ only in H their own sizes, in place of one, moved some onsets by over 200 K, in several functionals alike. Growth counts as the film's where it's near its composition, the precursor doesn't go on depositing with its residues, and no one foreign solid stays favoured, with over one atom a nm² of its foreign elements on the face, through all the doses (in unlimited growth, the precursor's) of the last cycle, or of most of the last ones where they swing. One usually is after some dose, so a real film may be impure. Growth doesn't count as self-limited where a longer dose of the precursor, or of a co-reactant with Al or Zn, was found to raise the deposit steeply, to several layers. All four functionals put every checked deposition from a halide, a carbonyl or RuO4 too far uphill, by about half of its enthalpy's mean size, so a lack of growth, or etching, may be false even where they agree. This model missed our pass mark against published processes (70% of each outcome right, and temperatures within 50 K, better than guessing their median and 75% in order). So did an earlier version, whose cases guided its changes. It ran at its own doses, on flat faces, and is fitted to no case, but wasn't built blind to any. Growth counted, self-limited or not, at any temperature that the paper tried, unless one foreign solid stayed favoured. The figures are rev-vdW-DF2's. Its new cases are too few for a pass. Of 6 processes that grew the metal, it grew it in 3, but all of those are just old cases with one more dose. In 6 that grew an oxide or a nitride, it grew no metal, but nothing else either. For 7 precursors, its temperatures of decomposition were a mean 219 K from the published ones (42% of the absolute temperature; +162 K with its sign), or 120 K (23%; +40 K) if their carbon can become graphite, against 85 K for guessing their median. Many of the published ones are only upper bounds, and one is disputed. On the old cases, which are no test of the changes, it grew the metal in 19 of the 24 that did (RPBE in 4, and rev-vdW-DF2 in 2 if every adsorbate crowds every other), and wrongly in 3 of the 11 that didn't. It was off by 78 K (16%; +58 K) in 18 lowest reported temperatures of growth, against 47 K for guessing, and by 267 K (50%; +255 K) in 8 of decomposition, or 126 K (24%; +37 K) with graphite, against 86 K. Temperatures outside 50 to 650 °C count as those ends, and without graphite 9 of the 15 precursors didn't decompose below 650 °C. Most of the processes that grew the metal burn the ligands of Ru, Rh or Ir, and none confirms the model's growth from a chloride, or of a silicide or an aluminide. The model also missed our pass mark on published processes for Co, Cu, Ni, Pt, W and four nitrides, with no silicide or aluminide among them. They were listed beforehand, but the model was then changed after runs on closely related cycles, and a few weren't calculated. In rev-vdW-DF2 it grew the metal in 13 of 15 that did (7 if every adsorbate crowds every other, and 4 in RPBE), though two of those were only a Cu precursor's own decomposition. The count stayed at 13 until more of nitrogen's steps were added, which made it 14, but that came after these results had been seen, so the gain is no test. It grew the metal in just 2 of 12 more that had been set aside as poorer tests. It grew a conducting nitride in 2 of 10 that did, and only from 450 °C. Of 28 that gave an oxide, another nitride or nothing, it wrongly grew the conductor in 11 (4 with that crowding), and nothing in 14. With O₂ or O₃ as the only co-reactant, all 12 processes of Co, Cu, Ni and W really gave oxides, but it gave the metal in 7. It was off by a mean 122 K (23% of the absolute temperature; +89 K with its sign) in 11 lowest reported temperatures of growth, most of all on the nitrides, against 79 K for guessing their median. In 11 temperatures of decomposition, many only bounds and none on Cu or Ni, it was off by 264 K (51%; +264 K), or 135 K (26%; +84 K) with graphite, against 66 K. Those figures count as 650 °C the 2 that didn't grow below that, and the 7 that didn't decompose (1 with graphite)."], "members": [{"member": "RuAl(100)", "note": "No temperature can be given in RPBE. Its outcome depends on steps whose tops weren't found. Any metal from the precursor by itself grows at this compound face's rates, though it would soon cover the face, so such growth may be false. As the precursor lands, a ligand already lets go of much of its hold on the metal, so its binding includes that, and its first barriers aren't those of the whole molecule. Whether a search finds such a form is partly chance, and can make similar precursors' binding differ by over 2 eV. The precursor's carbon has no sink in the model's main runs, so any that stays shuts the face, and limits the growth by assumption. A lack of deposition by the precursor alone, or a window's upper end, is therefore no sign that it's stable. In the other limit, if its carbon can also become graphite with no barrier, which may be too easy, the precursor alone first goes on depositing at 400 °C in rev-vdW-DF2. Only bare C atoms and chains become graphite, so any other fragments can jam the face, and delay that by over 100 K.", "rev-vdW-DF2": 673.0, "r²SCAN+rVV10": 723.0, "optB88-vdW": 698.0}, {"member": "RuAl(110)", "note": "No temperature can be given in RPBE. As the precursor lands, a ligand already lets go of much of its hold on the metal, so its binding includes that, and its first barriers aren't those of the whole molecule. Whether a search finds such a form is partly chance, and can make similar precursors' binding differ by over 2 eV. The precursor's carbon has no sink in the model's main runs, so any that stays shuts the face, and limits the growth by assumption. A lack of deposition by the precursor alone, or a window's upper end, is therefore no sign that it's stable. In the other limit, if its carbon can also become graphite with no barrier, which may be too easy, the precursor alone first goes on depositing at 200 °C in rev-vdW-DF2. Only bare C atoms and chains become graphite, so any other fragments can jam the face, and delay that by over 100 K.", "rev-vdW-DF2": 473.0, "r²SCAN+rVV10": 498.0, "optB88-vdW": 473.0}], "agreement": {"margin": 25.0, "all methods": {"on_each_member's_sign": {"agree": 2, "disagree": 0}, "on_each_pair's_order": {"agree": 1, "disagree": 0}}, "r²SCAN+rVV10 against rev-vdW-DF2": {"on_each_member's_sign": {"agree": 2, "disagree": 0}, "on_each_pair's_order": {"agree": 1, "disagree": 0}, "mean_difference": 37.5, "mean_absolute_difference_as_percent_of_the_mean_size": 6.5, "mean_absolute_difference_in_changes_between_members_as_percent_of_their_mean_size": 12.5}, "optB88-vdW against rev-vdW-DF2": {"on_each_member's_sign": {"agree": 2, "disagree": 0}, "on_each_pair's_order": {"agree": 1, "disagree": 0}, "mean_difference": 12.5, "mean_absolute_difference_as_percent_of_the_mean_size": 2.2, "mean_absolute_difference_in_changes_between_members_as_percent_of_their_mean_size": 12.5}}}, {"quantity": "the width of the film's window of self-limited growth up to 400 °C, in K (25 for each temperature in it)", "methods_and_checks": ["Our own mean-field simulations of thermal ALD on one face of the film, every 25 °C from 50 to 650 °C, with rate constants from plane-wave DFT: rev-vdW-DF2's structures and vibrations, and each functional's single points. Doses are 10 Pa of the precursor for 2 s and 100 Pa of each co-reactant for 10 s. optB88-vdW is close kin to rev-vdW-DF2, and RPBE has no dispersion, which can give a molecule a false barrier to landing. The model has only the film's own surface and buries free carbon only where a quantity says so, so it can miss the decomposition that ends a real window. It assumes that by-products never return, so that an uphill cycle can run, that a dose of Si or B limits itself, and that just one layer of a compound film can react in a cycle, and mixes freely. It also assumes that H and a co-reactant's own species don't crowd the precursor's, though in DFT's layers they do. Many windows rest on that, so a note gives rev-vdW-DF2's value with shared crowding where it differs. Each cycle has its own list of steps, whose choice can change a carbon-bearing precursor's growth hundreds of times, and decide whether there is any. A full layer can jam, since a step's products need their whole size in it, which can give a false lack of growth. Growth can be very sensitive to those sizes: making one residue 7% smaller cut one cycle's a hundredfold, and giving fragments that differ only in H their own sizes, in place of one, moved some onsets by over 200 K, in several functionals alike. Growth counts as the film's where it's near its composition, the precursor doesn't go on depositing with its residues, and no one foreign solid stays favoured, with over one atom a nm² of its foreign elements on the face, through all the doses (in unlimited growth, the precursor's) of the last cycle, or of most of the last ones where they swing. One usually is after some dose, so a real film may be impure. Growth doesn't count as self-limited where a longer dose of the precursor, or of a co-reactant with Al or Zn, was found to raise the deposit steeply, to several layers. All four functionals put every checked deposition from a halide, a carbonyl or RuO4 too far uphill, by about half of its enthalpy's mean size, so a lack of growth, or etching, may be false even where they agree. This model missed our pass mark against published processes (70% of each outcome right, and temperatures within 50 K, better than guessing their median and 75% in order). So did an earlier version, whose cases guided its changes. It ran at its own doses, on flat faces, and is fitted to no case, but wasn't built blind to any. Growth counted, self-limited or not, at any temperature that the paper tried, unless one foreign solid stayed favoured. The figures are rev-vdW-DF2's. Its new cases are too few for a pass. Of 6 processes that grew the metal, it grew it in 3, but all of those are just old cases with one more dose. In 6 that grew an oxide or a nitride, it grew no metal, but nothing else either. For 7 precursors, its temperatures of decomposition were a mean 219 K from the published ones (42% of the absolute temperature; +162 K with its sign), or 120 K (23%; +40 K) if their carbon can become graphite, against 85 K for guessing their median. Many of the published ones are only upper bounds, and one is disputed. On the old cases, which are no test of the changes, it grew the metal in 19 of the 24 that did (RPBE in 4, and rev-vdW-DF2 in 2 if every adsorbate crowds every other), and wrongly in 3 of the 11 that didn't. It was off by 78 K (16%; +58 K) in 18 lowest reported temperatures of growth, against 47 K for guessing, and by 267 K (50%; +255 K) in 8 of decomposition, or 126 K (24%; +37 K) with graphite, against 86 K. Temperatures outside 50 to 650 °C count as those ends, and without graphite 9 of the 15 precursors didn't decompose below 650 °C. Most of the processes that grew the metal burn the ligands of Ru, Rh or Ir, and none confirms the model's growth from a chloride, or of a silicide or an aluminide. The model also missed our pass mark on published processes for Co, Cu, Ni, Pt, W and four nitrides, with no silicide or aluminide among them. They were listed beforehand, but the model was then changed after runs on closely related cycles, and a few weren't calculated. In rev-vdW-DF2 it grew the metal in 13 of 15 that did (7 if every adsorbate crowds every other, and 4 in RPBE), though two of those were only a Cu precursor's own decomposition. The count stayed at 13 until more of nitrogen's steps were added, which made it 14, but that came after these results had been seen, so the gain is no test. It grew the metal in just 2 of 12 more that had been set aside as poorer tests. It grew a conducting nitride in 2 of 10 that did, and only from 450 °C. Of 28 that gave an oxide, another nitride or nothing, it wrongly grew the conductor in 11 (4 with that crowding), and nothing in 14. With O₂ or O₃ as the only co-reactant, all 12 processes of Co, Cu, Ni and W really gave oxides, but it gave the metal in 7. It was off by a mean 122 K (23% of the absolute temperature; +89 K with its sign) in 11 lowest reported temperatures of growth, most of all on the nitrides, against 79 K for guessing their median. In 11 temperatures of decomposition, many only bounds and none on Cu or Ni, it was off by 264 K (51%; +264 K), or 135 K (26%; +84 K) with graphite, against 66 K. Those figures count as 650 °C the 2 that didn't grow below that, and the 7 that didn't decompose (1 with graphite)."], "members": [{"member": "RuAl(100)", "note": "Its outcome depends on steps whose tops weren't found. Any metal from the precursor by itself grows at this compound face's rates, though it would soon cover the face, so such growth may be false. As the precursor lands, a ligand already lets go of much of its hold on the metal, so its binding includes that, and its first barriers aren't those of the whole molecule. Whether a search finds such a form is partly chance, and can make similar precursors' binding differ by over 2 eV. The precursor's carbon has no sink in the model's main runs, so any that stays shuts the face, and limits the growth by assumption. A lack of deposition by the precursor alone, or a window's upper end, is therefore no sign that it's stable. In the other limit, if its carbon can also become graphite with no barrier, which may be too easy, the precursor alone first goes on depositing at 400 °C in rev-vdW-DF2. Only bare C atoms and chains become graphite, so any other fragments can jam the face, and delay that by over 100 K.", "rev-vdW-DF2": 0.0, "r²SCAN+rVV10": 0.0, "optB88-vdW": 0.0, "RPBE": 0.0}, {"member": "RuAl(110)", "note": "As the precursor lands, a ligand already lets go of much of its hold on the metal, so its binding includes that, and its first barriers aren't those of the whole molecule. Whether a search finds such a form is partly chance, and can make similar precursors' binding differ by over 2 eV. The precursor's carbon has no sink in the model's main runs, so any that stays shuts the face, and limits the growth by assumption. A lack of deposition by the precursor alone, or a window's upper end, is therefore no sign that it's stable. In the other limit, if its carbon can also become graphite with no barrier, which may be too easy, the precursor alone first goes on depositing at 200 °C in rev-vdW-DF2. Only bare C atoms and chains become graphite, so any other fragments can jam the face, and delay that by over 100 K.", "rev-vdW-DF2": 0.0, "r²SCAN+rVV10": 0.0, "optB88-vdW": 0.0, "RPBE": 0.0}], "agreement": {"margin": 25.0, "all methods but RPBE": {"on_each_member's_sign": {"agree": 0, "disagree": 0, "too_close_to_tell": 2}, "on_each_pair's_order": {"agree": 0, "disagree": 0, "too_close_to_tell": 1}}, "all methods": {"on_each_member's_sign": {"agree": 0, "disagree": 0, "too_close_to_tell": 2}, "on_each_pair's_order": {"agree": 0, "disagree": 0, "too_close_to_tell": 1}}, "r²SCAN+rVV10 against rev-vdW-DF2": {"on_each_member's_sign": {"agree": 0, "disagree": 0, "too_close_to_tell": 2}, "on_each_pair's_order": {"agree": 0, "disagree": 0, "too_close_to_tell": 1}, "mean_difference": 0.0, "mean_absolute_difference_as_percent_of_the_mean_size": null, "mean_absolute_difference_in_changes_between_members_as_percent_of_their_mean_size": null}, "optB88-vdW against rev-vdW-DF2": {"on_each_member's_sign": {"agree": 0, "disagree": 0, "too_close_to_tell": 2}, "on_each_pair's_order": {"agree": 0, "disagree": 0, "too_close_to_tell": 1}, "mean_difference": 0.0, "mean_absolute_difference_as_percent_of_the_mean_size": null, "mean_absolute_difference_in_changes_between_members_as_percent_of_their_mean_size": null}, "RPBE against rev-vdW-DF2": {"on_each_member's_sign": {"agree": 0, "disagree": 0, "too_close_to_tell": 2}, "on_each_pair's_order": {"agree": 0, "disagree": 0, "too_close_to_tell": 1}, "mean_difference": 0.0, "mean_absolute_difference_as_percent_of_the_mean_size": null, "mean_absolute_difference_in_changes_between_members_as_percent_of_their_mean_size": null}}}]}